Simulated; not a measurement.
{"title": "Diffusion of P through W, as an interstitial", "series": ["Light impurities in W, between the sites", "P in elemental metals, between the sites"], "method": "Plane-wave PAW DFT in VASP 6.6.1, in a neutral periodic cell of the ideal crystal, of fixed size, with no spin–orbit coupling. The supercells have no spin, though PBEsol tested the guest's main structures for a moment. The learned potentials PET-OMat-S 1.0 and PET-MAD-S 1.6 proposed structures and shaped the optimiser's steps, and give none of the values. r²SCAN relaxed them with quicker settings: a coarse 2×2×2 k-mesh, a smearing of 0.2 eV, a cutoff of 400 eV, and softer PAW datasets, some with fewer semicore shells. Those also gave the guest's force constants, by central differences with the host held still. Its final energies are single points at 500 eV, with the recommended or harder datasets, on a 5×5×5 mesh in the coarse mesh's density (Harris's energy), extrapolated from a smearing of 0.1 eV to none. For those each structure was given any symmetry that it had within 0.1 Å, and stretched to those datasets' lattice, which was relaxed at 800 eV. r²SCAN+rVV10, PBEsol and RPBE gave single points at those structures on the coarse mesh, stretched to each one's own lattice (for r²SCAN+rVV10 only to first order, by the pressure), and take r²SCAN's correction for the mesh and its force constants. Each relaxed its own gases and elements.", "search": "Between them the potentials found 2 forms and tried 22 paths. r²SCAN's runs on those that could matter numbered 2 for single points, 1 for relaxations and 1 for searches for saddles. Each new saddle that converged was followed down to its ends. Twenty random cases were searched again, harder and from another seed but with the same potentials. They gave no path that was over 0.02 eV (1%) lower. The guest may push out a host atom that stays near, but the crystal has no other defect. In a real film, grain boundaries are often much faster than the lattice.", "definitions": "A migration barrier is the highest saddle of the lowest path found on which the guest can travel without end in those directions, over its lowest form. Directions are on the conventional cell's three axes. The diffusivity is a lone interstitial's, from harmonic transition-state theory for each hop found, summed over the crystal's network of them. It counts only the guest's own vibrations, and leaves out the host's, tunnelling, recrossing, expansion, melting and changes of phase. The theory fails where a barrier is under a few kT, and an error of 0.1 eV is 0.75 decades at 400 °C. The activation energy and D₀ are those of the tangent to ln D against 1/kT. The permeability is the interstitials' steady flux times a film's thickness, with 1 bar of each named gas on one side and no guest on the other. It assumes a dilute solution, surfaces in equilibrium with the gases, and that no compound of the guest forms, so under a reactive gas it's only a coefficient, to be scaled down to the guest's real activity. A relaxation volume is the defect's swelling of the crystal at a fixed shape: the rise in the cell's pressure times its volume, over the bulk modulus for an even scaling of the perfect crystal. A free crystal's can differ much where the crystal is anisotropic or its atoms shift under pressure, and a small one even in sign. The strain energy is roughly what the even swelling would release, and hasn't been taken off.", "known_errors": "We found no sound measurement for this sort of guest and host, so these values are unchecked. In tests, a still finer mesh moved barriers by up to 0.04 eV (3%) in eight cases, harder datasets at 600 eV by up to 0.01 eV (1%) in six, and a self-consistent density by as much in five. The fine mesh's own correction can be 0.2 eV (about 10%), so the path that the coarse one chose may not be quite the lowest. The cell's size wasn't tested. Relaxation volumes come from the coarse mesh, and were up to 12% off for five interstitials, and probably about 20% for copper's vacancy, though one doubtful test gave 50%. A hop that seemed to lie well under the highest had only one single point, which can miss its top.", "host": {"name": "W", "structure": "body-centred cubic", "space_group": "Im-3m (229)", "r²SCAN lattice constants, Å": [3.173, 3.173, 3.173], "r²SCAN bulk modulus, under a uniform stretch with no relaxation, GPa": 321, "supercell": "108 sites, about 13 Å or more from their images"}, "traps": "In r²SCAN, a vacancy binds this guest by 7.93 eV. With vacancies in equilibrium, r²SCAN has only about 10^-34 of the guests as interstitials at 400 °C. So a measured diffusivity would be that much lower, unless the guest moves faster with vacancies, which wasn't calculated. Such traps lower the effective diffusivity, but not the steady permeation by interstitials.", "values": {"migration barrier in all three dimensions, eV": {"static": {"r²SCAN": 0.4, "r²SCAN+rVV10": 0.4, "PBEsol": 0.35, "RPBE": 0.33}, "with zero-point energies": {"r²SCAN": 0.37, "r²SCAN+rVV10": 0.38, "PBEsol": 0.32, "RPBE": 0.3}}, "agreement": "r²SCAN, r²SCAN+rVV10, PBEsol and RPBE put the lowest static barrier from 0.33 to 0.40 eV, a spread of 18% of r²SCAN's value.", "diffusivity": {"log₁₀ D, with D in m²/s": {"100 °C": {"r²SCAN": -12.6, "r²SCAN+rVV10": -12.7, "PBEsol": -11.9, "RPBE": -11.7}, "400 °C": {"r²SCAN": -10.3, "r²SCAN+rVV10": -10.3, "PBEsol": -9.9, "RPBE": -9.7}, "800 °C": {"r²SCAN": -9.2, "r²SCAN+rVV10": -9.2, "PBEsol": -8.9, "RPBE": -8.8}}, "activation energy at 400 °C, eV": {"r²SCAN": 0.39, "r²SCAN+rVV10": 0.4, "PBEsol": 0.34, "RPBE": 0.32}, "log₁₀ D₀ at 400 °C, with D₀ in m²/s": {"r²SCAN": -7.3, "r²SCAN+rVV10": -7.3, "PBEsol": -7.3, "RPBE": -7.3}}, "log₁₀ of the permeability, in atoms m⁻¹ s⁻¹": {"under P₂": {"100 °C": {"r²SCAN": -54.6, "r²SCAN+rVV10": -53.7, "PBEsol": -48.2, "RPBE": -52.9}, "400 °C": {"r²SCAN": -22.8, "r²SCAN+rVV10": -22.3, "PBEsol": -19.3, "RPBE": -21.8}, "800 °C": {"r²SCAN": -8.0, "r²SCAN+rVV10": -7.7, "PBEsol": -5.8, "RPBE": -7.4}}, "under PH₃ and H₂": {"100 °C": {"r²SCAN": -60.9, "r²SCAN+rVV10": -60.0, "PBEsol": -55.9, "RPBE": -57.0}, "400 °C": {"r²SCAN": -23.9, "r²SCAN+rVV10": -23.4, "PBEsol": -21.1, "RPBE": -21.7}, "800 °C": {"r²SCAN": -6.5, "r²SCAN+rVV10": -6.2, "PBEsol": -4.8, "RPBE": -5.2}}}}, "the lowest form, in r²SCAN": {"form": "The guest lies 1.59 Å from the nearest site, which is one of W.", "guest's nearest atoms' distances, Å": {"W": [2.14, 2.14, 2.31, 2.31, 2.31, 2.31]}, "guest's Bader charge, e": -1.12, "guest's Bader volume, Å³": 12.7, "quanta of the guest's vibrations, meV": [52, 52, 83], "relaxation volume, Å³": 19.0, "strain energy of the fixed cell, eV": 0.21, "atoms around the guest (x y z from it, Å)": "W 0.00 0.00 -2.14; W 0.00 0.00 2.14; W -1.63 -1.63 0.00; W 1.63 1.63 0.00; W 1.63 -1.63 0.00; W -1.63 1.63 0.00; W 0.00 -3.18 1.62; W -3.18 0.00 1.62"}, "the highest saddle for travel in all three dimensions, in r²SCAN": {"on a hop in which": "the guest moves 0.81 Å", "form": "The guest lies 1.71 Å from the nearest site, which is one of W.", "guest's nearest atoms' distances, Å": {"W": [2.17, 2.17, 2.21, 2.21, 2.66, 2.66]}, "guest's Bader charge, e": -0.96, "guest's Bader volume, Å³": 12.8, "quanta of the guest's vibrations across the path, meV": [62, 74], "relaxation volume, Å³": 19.3, "strain energy of the fixed cell, eV": 0.22, "atoms around the guest (x y z from it, Å)": "W 0.00 0.72 -2.04; W 0.00 0.72 2.04; W -1.95 -1.05 0.00; W 1.95 -1.05 0.00; W 1.57 2.15 0.00; W -1.57 2.15 0.00; W 0.00 -2.48 1.58; W 0.00 -2.48 -1.58"}, "path": {"about": "These hops can be repeated without end, with any steps between forms that differ by under 0.35 Å, which are taken to have no barrier and aren't listed. Energies here are r²SCAN's with the quicker settings, which can be 0.1 eV or more off, over form A, which is the lowest. A form with no energy wasn't fully relaxed in DFT, and its shape may be a learned potential's.", "forms": {"A": {"energy, eV": 0.0, "form": "The guest lies 1.59 Å from the nearest site, which is one of W.", "guest's nearest atoms' distances, Å": {"W": [2.14, 2.14, 2.31, 2.31, 2.31, 2.31]}}, "B": {"energy, eV": null, "form": "The guest lies 1.76 Å from the nearest site, which is one of W.", "guest's nearest atoms' distances, Å": {"W": [2.18, 2.18, 2.19, 2.19, 2.78, 2.78, 2.81, 2.81]}}}, "hops": [{"from": "A", "to": "B", "in which": "the guest moves 0.81 Å", "top, eV": 0.51}, {"from": "B", "to": "A", "in which": "the guest moves 0.81 Å", "top, eV": 0.51}]}, "notes_on_the_results": {"doubts": ["With the quicker settings, which chose the path, r²SCAN's barrier was 0.51 eV."]}, "run_times": ["a perfect crystal, relaxed in r²SCAN in VASP, 3 runs (1 atoms): 56 to 120 s each on 32 vCPUs (AMD EPYC).", "a perfect crystal, relaxed in PBEsol in VASP, 2 runs (1 atoms): 42 to 55 s each on 32 vCPUs (AMD EPYC).", "a perfect crystal, relaxed in RPBE in VASP, 2 runs (1 atoms): 82 to 168 s each on 32 vCPUs (AMD EPYC, Intel Xeon).", "a perfect crystal, relaxed in r²SCAN+rVV10 in VASP, 2 runs (1 atoms): 68 to 73 s each on 32 vCPUs (AMD EPYC).", "a reference gas, relaxed in r²SCAN in VASP, with its vibrations, 3 runs (2 to 4 atoms): 186 to 377 s each on 16 vCPUs (AMD EPYC).", "a reference gas, relaxed in PBEsol in VASP, with its vibrations, 3 runs (2 to 4 atoms): 65 to 195 s each on 16 vCPUs (AMD EPYC, Intel Xeon).", "a reference gas, relaxed in RPBE in VASP, with its vibrations, 3 runs (2 to 4 atoms): 90 to 153 s each on 16 vCPUs (AMD EPYC).", "a reference gas, relaxed in r²SCAN+rVV10 in VASP, with its vibrations, 3 runs (2 to 4 atoms): 446 to 859 s each on 16 vCPUs (AMD EPYC).", "single points in r²SCAN and r²SCAN+rVV10 in VASP, with Bader charges by critic2, and r²SCAN's levels on the fine mesh, 3 runs (108 to 109 atoms): 3,841 to 4,650 s each on 32 vCPUs (AMD EPYC).", "a PBEsol single point in VASP, on the coarse mesh, 3 runs (108 to 109 atoms): 1,064 to 1,577 s each on 16 vCPUs (AMD EPYC, Intel Xeon).", "a RPBE single point in VASP, on the coarse mesh, 3 runs (108 to 109 atoms): 1,292 to 1,703 s each on 16 vCPUs (AMD EPYC).", "a search for forms and paths with the learned potential PET-OMat-S 1.0, which only proposes structures (109 atoms): 289 s on 8 vCPUs (Intel Xeon).", "a search for forms and paths with the learned potential PET-MAD-S 1.6, which only proposes structures (109 atoms): 468 s on 8 vCPUs (AMD EPYC).", "the choice of the next runs, with any further paths from the learned potential PET-OMat-S 1.0, 3 runs: 1 to 2 s each on 4 vCPUs (AMD EPYC).", "a r²SCAN single point in VASP, to screen a proposed structure, 2 runs (109 atoms): 1,026 to 1,373 s each on 16 vCPUs (AMD EPYC).", "a r²SCAN relaxation in VASP, with the guest's force constants (109 atoms): 6,480 s on 32 vCPUs (AMD EPYC).", "a r²SCAN search for a saddle in VASP, with the guest's force constants and a descent to its ends (109 atoms): 8,900 s on 32 vCPUs (AMD EPYC).", "PBEsol single points in VASP, with and without spin, 2 runs (109 atoms): 2,980 to 4,093 s each on 16 vCPUs (AMD EPYC)."]}